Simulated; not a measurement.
{"material": "P3₁21 Te(10-10) on R-3m AgScO₂(01-12)", "family": "junctions of semiconductors and insulators", "design": {"substrate": "AgScO2", "film": "Te", "fit": 1}, "method": "One abrupt interface between two stoichiometric slabs in vacuum, at 0 K, with the film strained to the substrate. Indices are on the axes of each space group's standard setting. Each crystal was relaxed beforehand in r²SCAN+rVV10 in VASP. The learned potential PET-MAD ranked its faces and endings, and with D3 chose the arrangement, and but for magnetic metals and some other magnets set the film's thinning and inner displacements and each slab's far face, which DFT holds as they are. r²SCAN+rVV10 in our DFT code (PAW, 480 eV, dipole correction) relaxed up to 6 Å on each side of the interface, and the same atoms of each slab alone, for up to three pairs of endings. The values are those of the pair with the highest work of separation less the cost of its two cuts, which is the potential's less what the bare slabs gain in DFT. Band edges are those of the unstrained bulk crystals in HSE06, plus any spin–orbit shift from r²SCAN in VASP, lined up by the atoms' potentials in each slab's middle, and followed to the interface along any field there.", "check_against_measurements": {"summary": "The valence offsets were compared with published measurements on 103 pairs, whatever face was measured, and the conduction offsets on 40, many of them derived from measured gaps. They were 0.91 and 0.93 eV off (root mean square). Half of the valence offsets were within 0.38 eV, but 19 missed by over 1 eV, and the worst by 3.9 eV. Sorted afterwards, those with a face that is said to be made neutral by a partly filled plane, or with a warning of a field, did no better than predicting no change, and those with a gap of over 6 eV were about 1.2 eV off. The work and the dipole are unchecked. About a fifth of the library was added after this comparison: most of its magnets, ordered alloys and semimetals, every crystal of over 24 atoms, and those with Pr, Nd or a noble gas.", "properties": {"valence offset": {"bar": "missed, with a mean error in a change of 0.92 eV, against a bar of 0.35 and 1.76 for predicting no change", "least_change_taken_as_resolved": "0.95 eV"}, "conduction offset": {"bar": "missed, with a mean error in a change of 0.70 eV, against a bar of 0.35 and 1.42 for predicting no change", "least_change_taken_as_resolved": "0.95 eV"}}}, "known_limit": "Our DFT code often warns that a k-mesh, which is shifted off Γ, lacks the crystal's symmetry. For 107 bulk crystals with that warning, the HSE06 gaps were within 0.1 eV of VASP's. Its effect on the slabs is untested.", "warnings": ["Nothing tests how far the two crystals would react in time, or whether this interface could be grown. Other faces, endings or oxygen contents can give very different values."], "substrate": {"formula": "AgScO2", "space_group": "R-3m", "lattice_lengths_A": [3.199, 3.199, 18.572], "face": "(01-12)", "cells_in_the_ending": 1, "outer_planes_before_relaxing": "O, AgSc at 0.6 Å, O at 1.2 Å, O at 2.7 Å", "on_the_relaxed_bare_face": "each element's outermost atom lies at a depth of 0.0 Å for O, 0.6 Å for Sc and 0.6 Å for Ag", "hse06_gap_eV": 3.52, "r2scan_rvv10_gap_without_spin_orbit_coupling_eV": 2.52, "spin_orbit_coupling_included": true, "bare_ionisation_energy_eV": 6.1, "bare_electron_affinity_eV": 2.58}, "film": {"formula": "Te", "space_group": "P3_121", "lattice_lengths_A": [4.467, 4.467, 5.95], "face": "(10-10)", "cells_in_the_ending": 1, "outer_planes_before_relaxing": "Te, Te at 1.0 Å, Te at 2.1 Å", "note": "The lattice lengths are the unstrained crystal's, and the bare levels the strained film's.", "hse06_gap_eV": 0.41, "r2scan_rvv10_gap_without_spin_orbit_coupling_eV": 0.34, "spin_orbit_coupling_included": true, "bare_ionisation_energy_eV": 4.58, "bare_electron_affinity_eV": 4.17}, "fit": "5 cells of Te(10-10) on 6 of AgScO₂(01-12), with [1-21-3] along [20-2-1], in 124.0 Å² and 258 atoms; the film is strained by −3.0% and −3.8% in the plane and +5.2% along its normal", "values": {"valence_offset_eV": 1.57, "conduction_offset_eV": -1.54, "work_of_separation_J_per_m2": 0.39, "shortest_distance_across_A": 2.82, "interface_dipole_eV": 0.05, "alignment": "straddling (type I), with the lower conduction edge in Te and the higher valence edge in Te"}, "standard_errors": {}, "definitions": {"valence_offset_eV": "The film's valence edge less the substrate's.", "conduction_offset_eV": "The film's conduction edge less the substrate's.", "work_of_separation_J_per_m2": "The energy to part the interface into two relaxed slabs, with the film still strained.", "shortest_distance_across_A": "The shortest distance between an atom of the substrate and one of the film.", "interface_dipole_eV": "How far joining raises the film's levels against the substrate's, from where a common vacuum level puts them."}, "search": ["the learned potential PET-MAD, with D3's dispersion, relaxed 32 placings, and has a work of separation of 0.44 J/m² for this one", "AgScO₂ ends, before relaxing and in one cell of its face, in O, AgSc at 0.6 Å, O at 1.2 Å, O at 2.7 Å", "Te ends, before relaxing and in one cell of its face, in Te, Te at 1.0 Å, Te at 2.1 Å", "Te is chiral, and the search may have laid it in either hand"], "other_endings": [], "bonding": "shortest distance across 2.82 Å (Te–O, the film's atom first); contacts within 1.17 times their covalent radii and 0.7 Å of both atoms' shortest: Te–Ag 0.8 per nm² at 3.08 Å, Te–Sc 1.6 per nm² at 3.17–3.20 Å", "structure": {"cell_A": [[3.199, 6.46, 0.0], [-15.997, 6.46, 0.0], [0.0, 0.0, 56.0]], "symbols": "O Ag Sc O O Ag Sc O O Ag Sc O O Ag Sc O O Ag Sc O O Ag Sc O O Ag Sc O O Ag Sc O O Ag Sc O O Ag Sc O O Ag Sc O O Ag Sc O O Ag Sc O O Ag Sc O O Ag Sc O O Ag Sc O O Ag Sc O O Ag Sc O O Ag Sc O O Ag Sc O O Ag Sc O O Ag Sc O O Ag Sc O O Ag Sc O O Ag Sc O O Ag Sc O O Ag Sc O O Ag Sc O O Ag Sc O O Ag Sc O O Ag Sc O O Ag Sc O O Ag Sc O O Ag Sc O O Ag Sc O O Ag Sc O O Ag Sc O O Ag Sc O O Ag Sc O O Ag Sc O O Ag Sc O O Ag Sc O Te Te Te Te Te Te Te Te Te Te Te Te Te Te Te Te Te Te Te Te Te Te Te Te Te Te Te Te Te Te Te Te Te Te Te Te Te Te Te Te Te Te Te Te Te Te Te Te Te Te Te Te Te Te Te Te Te Te Te Te Te Te Te Te Te Te Te Te Te Te Te Te Te Te Te Te Te Te Te Te Te Te Te Te Te Te Te Te Te Te", "substrate_atoms": 168, "positions_from_the_learned_potential_A": [[-9.6, 10.08, 7.04], [-9.6, 8.11, 7.62], [-11.2, 11.14, 7.63], [-12.8, 6.08, 8.07], [-11.2, 10.93, 9.65], [-11.2, 8.95, 10.23], [-12.8, 5.76, 10.15], [-11.2, 6.96, 10.76], [-12.8, 5.27, 12.22], [-9.6, 9.75, 12.81], [-11.2, 6.52, 12.81], [-9.6, 7.77, 13.41], [-14.4, 6.06, 14.88], [-11.2, 10.54, 15.47], [-9.6, 7.31, 15.47], [-11.2, 8.56, 16.06], [-12.8, 6.86, 17.53], [-9.6, 11.34, 18.12], [-11.2, 8.11, 18.12], [-9.6, 9.36, 18.72], [-11.2, 7.66, 20.18], [-11.2, 12.13, 20.74], [-9.6, 8.88, 20.77], [-11.2, 10.15, 21.32], [-12.8, 8.51, 22.86], [-12.83, 6.48, 23.38], [-11.2, 9.86, 23.32], [-9.61, 10.93, 23.95], [-6.4, 10.08, 7.04], [-6.4, 8.11, 7.62], [-11.2, 4.68, 7.63], [-9.6, 6.08, 8.07], [-8.0, 10.93, 9.65], [-8.0, 8.95, 10.23], [-9.6, 5.76, 10.15], [-8.0, 6.96, 10.76], [-9.6, 5.27, 12.22], [-6.4, 9.75, 12.81], [-8.0, 6.52, 12.81], [-6.4, 7.77, 13.41], [-11.2, 6.06, 14.88], [-8.0, 10.54, 15.47], [-6.4, 7.31, 15.47], [-8.0, 8.56, 16.06], [-9.6, 6.86, 17.53], [-9.6, 4.88, 18.12], [-8.0, 8.11, 18.12], [-6.4, 9.36, 18.72], [-7.99, 7.68, 20.18], [-11.21, 5.68, 20.73], [-6.4, 8.9, 20.77], [-8.01, 10.16, 21.33], [-9.6, 8.5, 22.85], [-9.61, 6.51, 23.35], [-8.0, 9.85, 23.34], [-9.63, 4.54, 23.88], [-6.4, 3.62, 7.04], [-3.2, 8.11, 7.62], [-8.0, 4.68, 7.63], [-6.4, 6.08, 8.07], [-8.0, 4.47, 9.65], [-4.8, 8.95, 10.23], [-6.4, 5.76, 10.15], [-4.8, 6.96, 10.76], [-6.4, 5.27, 12.22], [-6.4, 3.29, 12.81], [-4.8, 6.52, 12.81], [-3.2, 7.77, 13.41], [-8.0, 6.06, 14.88], [-8.0, 4.08, 15.47], [-3.2, 7.31, 15.47], [-4.8, 8.56, 16.06], [-6.4, 6.86, 17.53], [-6.4, 4.88, 18.12], [-4.8, 8.11, 18.12], [-6.4, 2.9, 18.72], [-4.8, 7.68, 20.18], [-7.99, 5.7, 20.7], [-3.2, 8.89, 20.77], [-7.99, 3.72, 21.28], [-6.36, 8.56, 22.83], [-6.38, 6.57, 23.34], [-8.0, 3.52, 23.29], [-6.41, 4.6, 23.83], [-3.2, 3.62, 7.04], [-3.2, 1.65, 7.62], [-4.8, 4.68, 7.63], [-3.2, 6.08, 8.07], [-4.8, 4.47, 9.65], [-4.8, 2.49, 10.23], [-3.2, 5.76, 10.15], [-1.6, 6.96, 10.76], [-3.2, 5.27, 12.22], [-3.2, 3.29, 12.81], [-1.6, 6.52, 12.81], [-3.2, 1.31, 13.41], [-4.8, 6.06, 14.88], [-4.8, 4.08, 15.47], [-0.0, 7.31, 15.47], [-4.8, 2.1, 16.06], [-3.2, 6.86, 17.53], [-3.2, 4.88, 18.12], [-1.6, 8.11, 18.12], [-3.2, 2.9, 18.72], [-1.6, 7.68, 20.19], [-4.8, 5.7, 20.7], [-3.2, 2.43, 20.78], [-4.8, 3.72, 21.28], [-3.2, 8.59, 22.88], [-3.19, 6.58, 23.36], [-4.81, 3.5, 23.3], [-3.18, 4.59, 23.9], [-12.8, 10.08, 7.04], [-12.8, 8.11, 7.62], [1.6, 4.68, 7.63], [-12.8, 12.54, 8.07], [1.6, 4.47, 9.65], [-14.4, 8.95, 10.23], [-12.8, 12.22, 10.15], [-14.4, 6.96, 10.76], [-12.8, 11.73, 12.22], [-12.8, 9.75, 12.81], [-14.4, 6.52, 12.81], [-12.8, 7.77, 13.41], [1.6, 6.06, 14.88], [1.6, 4.08, 15.47], [-12.8, 7.31, 15.47], [-14.4, 8.56, 16.06], [0.0, 0.4, 17.53], [-12.8, 11.34, 18.12], [-14.4, 8.11, 18.12], [-12.8, 9.36, 18.72], [-14.4, 7.66, 20.18], [1.6, 5.67, 20.72], [-12.8, 8.87, 20.79], [1.6, 3.69, 21.31], [-0.01, 2.08, 22.89], [0.01, 0.07, 23.36], [1.6, 3.44, 23.34], [-12.77, 11.0, 23.88], [-0.0, 3.62, 7.04], [-0.0, 1.65, 7.62], [-1.6, 4.68, 7.63], [0.0, 6.08, 8.07], [-1.6, 4.47, 9.65], [-1.6, 2.49, 10.23], [-0.0, 5.76, 10.15], [1.6, 6.96, 10.76], [-0.0, 5.27, 12.22], [-0.0, 3.29, 12.81], [1.6, 6.52, 12.81], [-0.0, 1.31, 13.41], [-1.6, 6.06, 14.88], [-1.6, 4.08, 15.47], [-0.0, 0.85, 15.47], [-1.6, 2.1, 16.06], [0.0, 6.86, 17.53], [-0.0, 4.88, 18.12], [-1.6, 1.65, 18.12], [-0.0, 2.9, 18.72], [-1.6, 1.21, 20.19], [-1.59, 5.69, 20.73], [0.0, 2.42, 20.79], [-1.59, 3.71, 21.32], [-3.21, 2.12, 22.86], [-0.02, 6.55, 23.3], [-1.59, 3.47, 23.34], [0.01, 4.56, 23.87], [-13.4, 6.74, 48.96], [0.06, 0.96, 47.97], [2.32, 4.96, 46.83], [-14.63, 8.54, 44.78], [-12.06, 11.83, 43.7], [1.1, 6.78, 42.65], [-13.71, 6.57, 40.7], [-0.22, 0.85, 39.64], [2.06, 4.84, 38.58], [-14.67, 8.51, 36.64], [-12.06, 11.83, 35.57], [1.1, 6.78, 34.51], [-13.71, 6.57, 32.57], [-0.22, 0.85, 31.5], [1.96, 4.89, 30.4], [0.99, 2.09, 28.35], [-12.44, 12.08, 27.28], [0.72, 6.83, 26.19], [-8.28, 9.32, 48.96], [-10.82, 10.0, 47.97], [-11.76, 7.55, 46.83], [-9.51, 11.12, 44.78], [-10.14, 7.96, 43.7], [-12.97, 9.36, 42.65], [-8.59, 9.15, 40.7], [-11.1, 9.9, 39.64], [-12.01, 7.43, 38.58], [-9.55, 11.09, 36.64], [-10.14, 7.96, 35.57], [-12.97, 9.36, 34.51], [-8.59, 9.15, 32.57], [-11.1, 9.9, 31.5], [-12.08, 7.47, 30.43], [-9.89, 11.29, 28.37], [-10.5, 8.15, 27.31], [-13.39, 9.51, 26.32], [-1.24, 8.03, 48.96], [-3.78, 8.71, 47.97], [-4.72, 6.26, 46.83], [-5.67, 3.37, 44.78], [-3.1, 6.67, 43.7], [-5.94, 8.07, 42.65], [-1.55, 7.86, 40.7], [-4.06, 8.6, 39.64], [-4.98, 6.13, 38.58], [-5.71, 3.34, 36.64], [-3.1, 6.67, 35.57], [-5.94, 8.07, 34.51], [-1.55, 7.86, 32.57], [-4.06, 8.6, 31.5], [-5.05, 6.16, 30.43], [-6.17, 3.33, 28.35], [-3.48, 6.75, 27.18], [-6.51, 8.19, 26.12], [-6.36, 5.44, 48.96], [-8.9, 6.13, 47.97], [-6.64, 10.13, 46.83], [-7.59, 7.24, 44.78], [-8.22, 4.08, 43.7], [-11.05, 5.49, 42.65], [-6.67, 5.28, 40.7], [-9.18, 6.02, 39.64], [-6.89, 10.01, 38.58], [-7.63, 7.21, 36.64], [-8.22, 4.08, 35.57], [-11.05, 5.49, 34.51], [-6.67, 5.28, 32.57], [-9.18, 6.02, 31.5], [-6.98, 10.05, 30.41], [-7.98, 7.24, 28.33], [-8.68, 4.19, 27.17], [-11.5, 5.77, 26.26], [0.68, 4.15, 48.96], [-1.86, 4.84, 47.97], [-2.8, 2.38, 46.83], [-0.55, 5.95, 44.78], [-1.18, 2.79, 43.7], [-4.02, 4.2, 42.65], [0.37, 3.98, 40.7], [-2.14, 4.73, 39.64], [-3.06, 2.26, 38.58], [-0.59, 5.92, 36.64], [-1.18, 2.79, 35.57], [-4.02, 4.2, 34.51], [0.37, 3.98, 32.57], [-2.14, 4.73, 31.5], [-3.15, 2.31, 30.41], [-0.98, 5.98, 28.31], [-1.61, 2.87, 27.16], [-4.4, 4.11, 26.36]], "relaxed_positions_A": [[-9.6, 10.08, 7.04], [-9.6, 8.11, 7.62], [-11.2, 11.14, 7.63], [-12.8, 6.08, 8.07], [-11.2, 10.93, 9.65], [-11.2, 8.95, 10.23], [-12.8, 5.76, 10.15], [-11.2, 6.96, 10.76], [-12.8, 5.27, 12.22], [-9.6, 9.75, 12.81], [-11.2, 6.52, 12.81], [-9.6, 7.77, 13.41], [-14.4, 6.06, 14.88], [-11.2, 10.54, 15.47], [-9.6, 7.31, 15.47], [-11.2, 8.56, 16.06], [-12.8, 6.86, 17.53], [-9.6, 11.34, 18.12], [-11.2, 8.11, 18.12], [-9.6, 9.36, 18.72], [-11.2, 7.65, 20.18], [-11.2, 12.13, 20.75], [-9.6, 8.86, 20.78], [-11.19, 10.14, 21.32], [-12.79, 8.5, 22.86], [-12.82, 6.47, 23.34], [-11.19, 9.86, 23.32], [-9.6, 10.93, 23.92], [-6.4, 10.08, 7.04], [-6.4, 8.11, 7.62], [-11.2, 4.68, 7.63], [-9.6, 6.08, 8.07], [-8.0, 10.93, 9.65], [-8.0, 8.95, 10.23], [-9.6, 5.76, 10.15], [-8.0, 6.96, 10.76], [-9.6, 5.27, 12.22], [-6.4, 9.75, 12.81], [-8.0, 6.52, 12.81], [-6.4, 7.77, 13.41], [-11.2, 6.06, 14.88], [-8.0, 10.54, 15.47], [-6.4, 7.31, 15.47], [-8.0, 8.56, 16.06], [-9.6, 6.86, 17.53], [-9.6, 4.88, 18.12], [-8.0, 8.11, 18.12], [-6.4, 9.36, 18.72], [-7.99, 7.66, 20.18], [-11.21, 5.67, 20.75], [-6.4, 8.89, 20.77], [-8.01, 10.14, 21.33], [-9.6, 8.49, 22.86], [-9.61, 6.49, 23.34], [-8.0, 9.84, 23.35], [-9.62, 4.52, 23.89], [-6.4, 3.62, 7.04], [-3.2, 8.11, 7.62], [-8.0, 4.68, 7.63], [-6.4, 6.08, 8.07], [-8.0, 4.47, 9.65], [-4.8, 8.95, 10.23], [-6.4, 5.76, 10.15], [-4.8, 6.96, 10.76], [-6.4, 5.27, 12.22], [-6.4, 3.29, 12.81], [-4.8, 6.52, 12.81], [-3.2, 7.77, 13.41], [-8.0, 6.06, 14.88], [-8.0, 4.08, 15.47], [-3.2, 7.31, 15.47], [-4.8, 8.56, 16.06], [-6.4, 6.86, 17.53], [-6.4, 4.88, 18.12], [-4.8, 8.11, 18.12], [-6.4, 2.9, 18.72], [-4.8, 7.67, 20.18], [-7.99, 5.69, 20.72], [-3.2, 8.87, 20.78], [-7.99, 3.71, 21.28], [-6.36, 8.54, 22.83], [-6.38, 6.54, 23.3], [-8.0, 3.49, 23.3], [-6.41, 4.57, 23.82], [-3.2, 3.62, 7.04], [-3.2, 1.65, 7.62], [-4.8, 4.68, 7.63], [-3.2, 6.08, 8.07], [-4.8, 4.47, 9.65], [-4.8, 2.49, 10.23], [-3.2, 5.76, 10.15], [-1.6, 6.96, 10.76], [-3.2, 5.27, 12.22], [-3.2, 3.29, 12.81], [-1.6, 6.52, 12.81], [-3.2, 1.31, 13.41], [-4.8, 6.06, 14.88], [-4.8, 4.08, 15.47], [0.0, 7.31, 15.47], [-4.8, 2.1, 16.06], [-3.2, 6.86, 17.53], [-3.2, 4.88, 18.12], [-1.6, 8.11, 18.12], [-3.2, 2.9, 18.72], [-1.6, 7.66, 20.18], [-4.79, 5.69, 20.72], [-3.19, 2.41, 20.78], [-4.79, 3.7, 21.28], [-3.19, 8.56, 22.88], [-3.18, 6.55, 23.33], [-4.8, 3.48, 23.3], [-3.18, 4.58, 23.88], [-12.8, 10.08, 7.04], [-12.8, 8.11, 7.62], [1.6, 4.68, 7.63], [-12.8, 12.54, 8.07], [1.6, 4.47, 9.65], [-14.4, 8.95, 10.23], [-12.8, 12.22, 10.15], [-14.4, 6.96, 10.76], [-12.8, 11.73, 12.22], [-12.8, 9.75, 12.81], [-14.4, 6.52, 12.81], [-12.8, 7.77, 13.41], [1.6, 6.06, 14.88], [1.6, 4.08, 15.47], [-12.8, 7.31, 15.47], [-14.4, 8.56, 16.06], [0.0, 0.4, 17.53], [-12.8, 11.34, 18.12], [-14.4, 8.11, 18.12], [-12.8, 9.36, 18.72], [-14.4, 7.65, 20.18], [1.6, 5.67, 20.74], [-12.8, 8.86, 20.79], [1.6, 3.68, 21.32], [-0.0, 2.06, 22.89], [0.01, 0.05, 23.36], [1.6, 3.43, 23.35], [-12.77, 10.99, 23.87], [-0.0, 3.62, 7.04], [-0.0, 1.65, 7.62], [-1.6, 4.68, 7.63], [0.0, 6.08, 8.07], [-1.6, 4.47, 9.65], [-1.6, 2.49, 10.23], [-0.0, 5.76, 10.15], [1.6, 6.96, 10.76], [0.0, 5.27, 12.22], [0.0, 3.29, 12.81], [1.6, 6.52, 12.81], [0.0, 1.31, 13.41], [-1.6, 6.06, 14.88], [-1.6, 4.08, 15.47], [0.0, 0.85, 15.47], [-1.6, 2.1, 16.06], [0.0, 6.86, 17.53], [0.0, 4.88, 18.12], [-1.6, 1.65, 18.12], [0.0, 2.9, 18.72], [-1.6, 1.19, 20.18], [-1.59, 5.68, 20.74], [0.0, 2.41, 20.79], [-1.59, 3.69, 21.31], [-3.21, 2.1, 22.86], [-0.02, 6.53, 23.27], [-1.58, 3.46, 23.34], [0.01, 4.55, 23.86], [-13.53, 6.72, 48.79], [-0.07, 0.94, 47.81], [2.19, 4.95, 46.67], [-14.76, 8.52, 44.61], [-12.19, 11.82, 43.54], [0.97, 6.76, 42.48], [-13.84, 6.55, 40.54], [-0.35, 0.84, 39.47], [1.93, 4.83, 38.41], [-14.8, 8.49, 36.47], [-12.19, 11.82, 35.4], [0.97, 6.76, 34.35], [-13.84, 6.55, 32.4], [-0.35, 0.84, 31.34], [1.86, 4.83, 30.26], [0.99, 2.04, 28.35], [-12.42, 12.09, 27.35], [0.66, 6.84, 26.25], [-8.41, 9.3, 48.79], [-10.95, 9.99, 47.81], [-11.89, 7.53, 46.67], [-9.64, 11.1, 44.61], [-10.27, 7.94, 43.54], [-13.11, 9.35, 42.48], [-8.72, 9.14, 40.54], [-11.23, 9.88, 39.47], [-12.15, 7.41, 38.41], [-9.68, 11.07, 36.47], [-10.27, 7.94, 35.4], [-13.11, 9.35, 34.35], [-8.72, 9.14, 32.4], [-11.23, 9.88, 31.34], [-12.2, 7.42, 30.29], [-9.89, 11.22, 28.37], [-10.49, 8.12, 27.34], [-13.41, 9.5, 26.34], [-1.37, 8.01, 48.79], [-3.91, 8.7, 47.81], [-4.85, 6.24, 46.67], [-5.8, 3.35, 44.61], [-3.23, 6.65, 43.54], [-6.07, 8.06, 42.48], [-1.68, 7.84, 40.54], [-4.19, 8.59, 39.47], [-5.11, 6.12, 38.41], [-5.84, 3.32, 36.47], [-3.23, 6.65, 35.4], [-6.07, 8.06, 34.35], [-1.68, 7.84, 32.4], [-4.19, 8.59, 31.34], [-5.17, 6.11, 30.29], [-6.11, 3.31, 28.38], [-3.46, 6.8, 27.3], [-6.51, 8.21, 26.21], [-6.49, 5.43, 48.79], [-9.03, 6.11, 47.81], [-6.77, 10.12, 46.67], [-7.72, 7.23, 44.61], [-8.35, 4.07, 43.54], [-11.19, 5.47, 42.48], [-6.8, 5.26, 40.54], [-9.31, 6.0, 39.47], [-7.03, 9.99, 38.41], [-7.76, 7.2, 36.47], [-8.35, 4.07, 35.4], [-11.19, 5.47, 34.35], [-6.8, 5.26, 32.4], [-9.31, 6.0, 31.34], [-7.09, 9.99, 30.27], [-7.98, 7.2, 28.36], [-8.64, 4.22, 27.25], [-11.47, 5.7, 26.31], [0.55, 4.14, 48.79], [-1.99, 4.82, 47.81], [-2.93, 2.36, 46.67], [-0.68, 5.94, 44.61], [-1.31, 2.77, 43.54], [-4.15, 4.18, 42.48], [0.24, 3.97, 40.54], [-2.27, 4.71, 39.47], [-3.19, 2.24, 38.41], [-0.72, 5.91, 36.47], [-1.31, 2.77, 35.4], [-4.15, 4.18, 34.35], [0.24, 3.97, 32.4], [-2.27, 4.71, 31.34], [-3.26, 2.25, 30.28], [-0.96, 5.94, 28.35], [-1.61, 2.88, 27.22], [-4.39, 4.17, 26.39]], "largest_force_eV_per_A": 0.037}, "run_times": ["structure search with the learned potential PET-MAD and D3 (258 atoms): 403 s on 16 vCPUs (AMD EPYC).", "r²SCAN+rVV10 potentials and edges of a bulk crystal in our DFT code, 2 runs (3 to 4 atoms): 4 to 5 s each on 16 vCPUs (AMD EPYC).", "HSE06 band edges of a bulk crystal in our DFT code, 2 runs (3 to 4 atoms): 7 to 9 s each on 16 vCPUs (AMD EPYC).", "r²SCAN+rVV10 relaxation of a slab in our DFT code, 3 runs (90 to 258 atoms): 208 to 1,601 s each on 16 vCPUs (AMD EPYC, Intel Xeon).", "r²SCAN+rVV10 single point of a slab in our DFT code (258 atoms): 834 s on 60 vCPUs (Intel Xeon).", "r²SCAN+rVV10 single point of a slab in our DFT code, 2 runs (90 to 168 atoms): 196 to 286 s each on 16 vCPUs (Intel Xeon)."]}